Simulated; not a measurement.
{"formula": "VPd6Pt2", "space_group": "Fmmm", "property": "orbital make-up of the electronic states", "method": {"name": "r²SCAN, with Löwdin's projections of the states", "program": "our DFT code", "known_error": "In our tests on 61 crystals, our DFT code and VASP agreed within 0.05 eV on a centre and 1 point on a share nine times in ten, but another choice of orbitals often changes a share by 10 to 60% of itself, and typically moves a centre by 0.1 eV, or by 0.3 for an early metal's d and 0.7 for a metal's p."}, "notes": ["Our DFT code projects the states on free atoms' orbitals, made orthogonal by Löwdin's method, and our own script averages over energy, so counts and shares are approximate.", "A shell's centre is the mean energy of the middle 80% of its filled states, over all its element's atoms, and its marks are the means around their 10% and 90% points. Its count includes its share of the bonds, so a formally empty shell has one too.", "Energies are from the Fermi level, and states are counted down to −12 eV, or −17 for V 3d. A shell may have gaps between its marks, so its centre is a mean and needn't be a level. Weight in a distant band can pull a mark far out, and the centre too.", "Densities of states are of both spins, and are converged to about 5%, except beside narrow peaks and in dips. Those at the Fermi level are averaged over about 0.1 eV, so beside a steep edge they take in its tail.", "The rest of the states lies in shells that aren't named, such as most elements' outer s, or in no orbital, as between the atoms. Most metals' empty p shells aren't projected on, so their neighbours' counts and shares take in part of that weight.", "These states are calculated without spin–orbit coupling, which would split Pt 5d."], "structure": {"cell": {"a": 3.86, "b": 11.736, "c": 11.686}, "sites": [["V", "4a", 0, 0, 0], ["Pd", "8i", 0, 0, 0.3363], ["Pd", "16m", 0, 0.1649, 0.1637], ["Pt", "8h", 0, 0.3412, 0]], "relaxed_in": "r²SCAN", "starting_structure": "a guess, made by putting other elements into another crystal's structure, and relaxing or resizing it with learned potentials"}, "values": {"filled_shells": {"V 3d": {"electrons_per_atom": 3.6, "centre_eV": -2.59, "lower_mark_eV": -5.2, "upper_mark_eV": -0.6}, "Pd 4d": {"electrons_per_atom": 9.3, "centre_eV": -2.91, "lower_mark_eV": -5.1, "upper_mark_eV": -0.8}, "Pt 5d": {"electrons_per_atom": 9.0, "centre_eV": -3.41, "lower_mark_eV": -5.5, "upper_mark_eV": -0.8}}, "states_at_the_fermi_level_per_eV_per_atom": 0.98, "mean_states_per_eV_per_atom_in_ranges_from_the_fermi_level": {"−1.5 to 0 eV": 1.33, "−0.3 to 0 eV": 1.23, "0 to 0.3 eV": 0.8, "0 to 1.5 eV": 0.85}, "shares_at_the_fermi_level_percent": {"Pd 4d": 61, "Pt 5d": 21, "V 3d": 10, "the rest": 8}, "states_at_the_fermi_level_per_eV_per_atom_of_its_element": {"V 3d": 0.86, "Pd 4d": 0.9, "Pt 5d": 0.91}}, "ground_state": {"method": "r²SCAN", "program": "our DFT code", "energy_above_hull_meV_per_atom": 2, "magnetic_order": "none"}, "notes_on_the_results": {"notes": ["Within 1.5 eV of the Fermi level the density of states, per eV and atom and averaged over about 0.1 eV, is highest (1.81) at +0.60 eV. It stays above half of that from +0.43 to +0.88 eV. Within 1.5 eV of the Fermi level it is lowest (0.32) at the upper end of that range."]}, "run_times": {"this_property": ["Our DFT code, r²SCAN single point with density of states (9 atoms, 10×10×10 k-mesh, 19×19×19 k-mesh for the density of states): 75 s on 16 vCPUs (AMD EPYC)."]}}